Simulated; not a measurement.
{"title": "Diffusion of W through ordered Ti₂CN, as an interstitial", "series": ["Guests in ordered Ti₂CN, between the sites", "W in conducting nitrides, between the sites"], "method": "Plane-wave PAW DFT in our DFT code, in a neutral periodic cell of the ideal crystal, of fixed size, at 0 K, with no zero-point energy or spin–orbit coupling. The learned potential PET-OMat-S 1.0 proposed starting structures, and gives none of the values. r²SCAN relaxed them with quicker settings: a 2×2×2 k-mesh, a smearing of 0.2 eV, coarser grids, larger cores for a host's late metals, and plane waves that fade out around 390 eV. r²SCAN's energies are single points at those structures, on a 6×6×6 mesh (interpolated from a coarser one) with that cutoff at 510 eV and a search for lower electronic and magnetic states, and are extrapolated from a smearing of 0.1 eV to none. PBEsol, RPBE and optB86b-vdW gave single points on the coarse mesh, with spin only where r²SCAN has moments and with those structures stretched to each one's own lattice, and take r²SCAN's correction for the mesh. HSE06 did likewise at r²SCAN's lattice, for r²SCAN's lowest form and highest saddle alone, though a hybrid on so coarse a mesh is unreliable in a conductor.", "search": "The potential found 22 forms and tried 92 paths between them. r²SCAN then made 30 relaxations, screened the saddles that could matter by single points, and made 22 climbing-image elastic bands, from bent starts. No saddle's vibrations were calculated. The search lets the guest push out a host atom that stays near, but adds no other defect to the ideal crystal. This is diffusion through the perfect lattice, while in a real film grain boundaries are often much faster.", "definitions": "The migration barrier is the highest saddle of the lowest path found on which the guest can travel without end, over the defect's lowest form. The highest saddle over the guest's own element is the solution energy plus the barrier. The guest comes from body-centred cubic W. The host's formation energy takes its carbon from diamond. A relaxation volume is by how much the defect would swell the crystal at a fixed shape (which the bulk modulus also assumes), and directions are on the conventional cell's three axes.", "known_errors": "Interstitials' barriers in compounds haven't been checked against measurements. In tests, a final mesh 1.6 times as dense moved 9 barriers by 0.01 eV on average (0.4% of their size, and 0.03 eV at most), and 21 vacancies' formation energies by 0.03 eV on average (1.4% of their size, and 0.13 eV at most). Cells of twice the size moved 14 barriers by 0.09 eV on average (3.0% of their size, and 0.39 eV at most), and 12 vacancies' formation energies by 0.07 eV on average (2.3% of their size, and 0.29 eV at most). VASP in our DFT code's place moved 7 barriers by 0.01 eV on average (0.3% of their size, and 0.02 eV at most), and 4 vacancies' formation energies by 0.01 eV on average (0.3% of their size, and 0.02 eV at most). The search can miss a lower path or form. Of 53 routes that a test searched again, twice as hard and with other potentials, 4 ended with a saddle or a resting form over 0.1 eV lower, and 2 with one that much higher, by up to 23% of the barrier. ", "host": {"name": "ordered Ti₂CN", "structure": "rock salt with C and N in the γ-LiFeO₂ order, as a model of the random alloy", "space_group": "I4_1/amd (141)", "r²SCAN lattice constants, Å": [4.272, 4.272, 8.582], "r²SCAN bulk modulus, GPa": 280, "supercell": "128 sites, at least 12.08 Å from their images", "formation energy, eV per atom": {"r²SCAN": -1.54, "PBEsol": -1.47, "RPBE": -1.24, "optB86b-vdW": -1.49}, "r²SCAN mean Bader charges, e": {"Ti": 1.83, "C": -1.9, "N": -1.76}}, "values": {"migration barrier, eV": {"r²SCAN": 1.12, "PBEsol": 1.25, "RPBE": 1.02, "optB86b-vdW": 1.16, "HSE06": 1.05}, "solution energy, eV": {"r²SCAN": 10.73, "PBEsol": 10.33, "RPBE": 9.95, "optB86b-vdW": 10.24}, "highest saddle over the guest's own element, eV": {"r²SCAN": 11.84, "PBEsol": 11.57, "RPBE": 10.96, "optB86b-vdW": 11.4}, "directions": "That barrier is for travel along [1 0 0] or any equivalent.", "migration barrier in all three dimensions, eV": {"r²SCAN": 1.3, "PBEsol": 1.53, "RPBE": 1.24, "optB86b-vdW": 1.41}, "with the guest never resting on a host atom's site": {"lowest such form over the lowest of all, eV": {"r²SCAN": 0.01, "PBEsol": 0.15, "RPBE": 0.0, "optB86b-vdW": 0.1}, "migration barrier from that form, eV": {"r²SCAN": 1.29, "PBEsol": 1.38, "RPBE": 1.24, "optB86b-vdW": 1.31}}, "agreement": "r²SCAN, PBEsol, RPBE and optB86b-vdW put the migration barrier from 1.02 to 1.25 eV, a spread of 21% of r²SCAN's value."}, "rates": {"about": "Each is log₁₀ of a rate in s⁻¹, as ν exp(−E/kT) with that functional's energy. ν is 5.2 THz, the frequency in a sine-shaped well of the limiting hop's r²SCAN height, length and mass. That leaves out the entropy and the number of equivalent hops, which can add two or more decades, and an error of 0.1 eV is 0.75 decades at 400 °C.", "one interstitial's passages over the highest saddle": {"100 °C": {"r²SCAN": -2.4, "PBEsol": -4.1, "RPBE": -1.0, "optB86b-vdW": -3.0}, "400 °C": {"r²SCAN": 4.4, "PBEsol": 3.4, "RPBE": 5.1, "optB86b-vdW": 4.0}, "800 °C": {"r²SCAN": 7.5, "PBEsol": 6.9, "RPBE": 7.9, "optB86b-vdW": 7.3}}}, "the lowest form, in r²SCAN": {"form": "The guest is on a site of Ti, 0.43 Å from its centre. Empty or shared site: Ti (3.5 Å from the guest). An atom of Ti (2.3 Å from the guest) lies off the sites, 1.85 Å from an atom of N. An atom of Ti (4.4 Å from the guest) lies off the sites, 1.84 Å from an atom of N.", "guest's nearest atoms' distances, Å": {"N": [1.96, 2.51], "C": [1.98, 2.13, 2.13], "Ti": [2.34]}, "guest's Bader charge, e": 1.53, "guest's Bader volume, Å³": 11.3, "guest's moment, μB": 0.0, "relaxation volume, Å³": 24.5, "atoms around the guest (x y z from it, Å)": "N 1.94 0.00 0.31; C -0.31 0.00 -1.95; C -0.30 2.08 0.31; C -0.30 -2.08 0.31; Ti -1.63 0.00 1.69; N -2.51 0.00 0.03; N 0.01 0.00 2.56; Ti 1.86 0.00 -1.90; Ti -0.30 -2.15 -1.85; Ti -0.30 2.15 -1.85; Ti 1.86 2.17 0.34; Ti 1.86 -2.17 0.34; Ti -2.50 0.00 -1.93; Ti 1.94 0.00 2.56; Ti -2.50 2.19 0.25; Ti -2.50 -2.19 0.25; Ti -0.22 2.20 2.50; Ti -0.22 -2.20 2.50; N 1.83 -2.14 -1.84; N 1.83 2.14 -1.84"}, "the highest saddle, in r²SCAN": {"on a hop in which": "the guest moves 0.8 Å", "guest's nearest atoms' distances, Å": {"N": [1.9, 1.91], "C": [2.17, 2.17], "Ti": [2.25, 2.25]}, "guest's Bader charge, e": 1.2, "guest's Bader volume, Å³": 11.3, "guest's moment, μB": 0.0, "relaxation volume, Å³": 28.2, "atoms around the guest (x y z from it, Å)": "N -0.47 1.31 1.29; N -0.46 -1.32 -1.30; C 1.59 1.03 -1.05; C 1.60 -1.05 1.04; Ti -0.49 1.56 -1.54; Ti -0.49 -1.59 1.52; Ti 1.89 1.19 1.20; Ti 1.88 -1.21 -1.21; C -2.49 1.08 -1.11; C -2.49 -1.10 1.09; Ti -2.56 1.09 1.06; Ti -2.56 -1.11 -1.07"}, "path": {"about": "Energies here are r²SCAN's with the quicker settings, over form A, which is the lowest with the final ones. These hops can be repeated without end, and each round advances the guest by 2.14 Å along [1 0 0] on average.", "forms": {"A": {"energy, eV": 0.0, "form": "The guest is on a site of Ti, 0.43 Å from its centre. Empty or shared site: Ti (3.5 Å from the guest). An atom of Ti (2.3 Å from the guest) lies off the sites, 1.85 Å from an atom of N. An atom of Ti (4.4 Å from the guest) lies off the sites, 1.84 Å from an atom of N."}, "B": {"energy, eV": 0.04, "form": "The guest lies off the sites, 0.9 Å from the nearest. Empty or shared site: Ti (0.9 Å from the guest). An atom of Ti (2.1 Å from the guest) lies off the sites, 1.85 Å from an atom of N."}, "C": {"energy, eV": 0.04, "form": "The guest is on a site of Ti, 0.3 Å from its centre. Empty or shared site: Ti (3.3 Å from the guest). An atom of Ti (2.4 Å from the guest) lies off the sites, 1.85 Å from an atom of N. An atom of Ti (4.5 Å from the guest) lies off the sites, 1.85 Å from an atom of N."}, "D": {"energy, eV": 0.07, "form": "The guest is on a site of Ti, 0.16 Å from its centre. Empty or shared site: Ti (3.1 Å from the guest). An atom of Ti (2.8 Å from the guest) lies off the sites, 1.85 Å from an atom of N. An atom of Ti (3.8 Å from the guest) lies off the sites, 1.85 Å from an atom of N."}, "E": {"energy, eV": 0.17, "form": "The guest is on a site of Ti, 0.02 Å from its centre. Empty or shared site: Ti (3.0 Å from the guest). An atom of Ti (2.7 Å from the guest) lies off the sites, 1.84 Å from an atom of N. An atom of Ti (3.7 Å from the guest) lies off the sites, 1.85 Å from an atom of N."}, "F": {"energy, eV": 0.07, "form": "The guest is on a site of Ti, 0.05 Å from its centre. Empty or shared site: Ti (5.2 Å from the guest). An atom of Ti (4.3 Å from the guest) lies off the sites, 1.85 Å from an atom of N. An atom of Ti (6.0 Å from the guest) lies off the sites, 1.85 Å from an atom of N."}, "G": {"energy, eV": 0.27, "form": "The guest is on a site of Ti, 0.08 Å from its centre. Empty or shared site: Ti (3.1 Å from the guest). An atom of Ti (2.7 Å from the guest) lies off the sites, 1.85 Å from an atom of N. An atom of Ti (3.6 Å from the guest) lies off the sites, 1.85 Å from an atom of N."}, "H": {"energy, eV": 0.16, "form": "The guest is on a site of Ti, 0.14 Å from its centre. Empty or shared site: Ti (3.2 Å from the guest). An atom of Ti (2.7 Å from the guest) lies off the sites, 1.86 Å from an atom of N. An atom of Ti (3.8 Å from the guest) lies off the sites, 1.84 Å from an atom of N."}, "I": {"energy, eV": 0.5, "form": "The guest lies off the sites, 1.13 Å from the nearest. Empty or shared site: Ti (1.1 Å from the guest). An atom of Ti (2.1 Å from the guest) lies off the sites, 1.85 Å from an atom of N."}}, "hops": [{"from": "A", "to": "B", "in which": "an atom of Ti moves 0.7 Å", "top, eV": 0.21}, {"from": "B", "to": "C", "in which": "an atom of Ti moves 1.83 Å and an atom of Ti moves 1.03 Å", "top, eV": 0.61}, {"from": "C", "to": "B", "in which": "an atom of Ti moves 1.83 Å and an atom of Ti moves 1.03 Å", "top, eV": 0.61}, {"from": "B", "to": "A", "in which": "an atom of Ti moves 0.7 Å", "top, eV": 0.21}, {"from": "A", "to": "D", "in which": "an atom of Ti moves 1.81 Å and an atom of Ti moves 1.01 Å", "top, eV": 0.5}, {"from": "D", "to": "E", "in which": "an atom of Ti moves 1.88 Å and an atom of Ti moves 1.08 Å", "top, eV": 0.85}, {"from": "E", "to": "F", "in which": "an atom of Ti moves 0.74 Å", "top, eV": 0.2}, {"from": "F", "to": "G", "in which": "an atom of Ti moves 1.84 Å and an atom of Ti moves 1.02 Å", "top, eV": 0.82}, {"from": "G", "to": "H", "in which": "an atom of Ti moves 0.83 Å", "top, eV": 0.33}, {"from": "H", "to": "I", "in which": "an atom of Ti moves 1.93 Å and the guest moves 1.12 Å", "top, eV": 0.98}, {"from": "I", "to": "I", "in which": "the guest moves 0.8 Å", "top, eV": 1.16}, {"from": "I", "to": "H", "in which": "an atom of Ti moves 1.93 Å and the guest moves 1.12 Å", "top, eV": 0.98}, {"from": "H", "to": "G", "in which": "an atom of Ti moves 0.83 Å", "top, eV": 0.33}, {"from": "G", "to": "F", "in which": "an atom of Ti moves 1.84 Å and an atom of Ti moves 1.02 Å", "top, eV": 0.82}, {"from": "F", "to": "E", "in which": "an atom of Ti moves 0.74 Å", "top, eV": 0.2}, {"from": "E", "to": "D", "in which": "an atom of Ti moves 1.88 Å and an atom of Ti moves 1.08 Å", "top, eV": 0.85}, {"from": "D", "to": "A", "in which": "an atom of Ti moves 1.81 Å and an atom of Ti moves 1.01 Å", "top, eV": 0.5}]}, "run_times": ["r²SCAN relaxation of the perfect supercell, in our DFT code (128 atoms): 63 s on 16 vCPUs (AMD EPYC).", "r²SCAN single points at the full cutoff, on the fine mesh with a search for lower electronic states, and on the coarse mesh, in our DFT code, 3 runs (128 to 129 atoms): 893 to 1,254 s each on 16 vCPUs (AMD EPYC).", "single points in PBEsol, RPBE, optB86b-vdW, in our DFT code, 2 runs (128 to 129 atoms): 143 to 1,008 s each on 8 vCPUs (AMD EPYC).", "relaxations of a reference crystal or molecule in each functional, in our DFT code, 10 runs (1 to 8 atoms): 5 to 119 s each on 8 vCPUs (AMD EPYC).", "a search for forms and paths with the learned potential PET-OMat-S 1.0, which only proposes structures (129 atoms): 3,830 s on 8 vCPUs (AMD EPYC).", "a stretch of the search for the lowest path, which is many r²SCAN relaxations and elastic bands, in our DFT code, 7 runs (129 atoms): 1,480 to 3,446 s each on 16 vCPUs (AMD EPYC, Intel Xeon).", "r²SCAN single points at the full cutoff, on the fine mesh with a search for lower electronic states, and on the coarse mesh, in our DFT code, 5 runs (129 atoms): 462 to 1,573 s each on 32 vCPUs (AMD EPYC, Intel Xeon).", "single points in HSE06, in our DFT code (129 atoms): 3,492 s on 16 vCPUs (Intel Xeon)."]}